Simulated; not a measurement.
{"formula": "La3Mg2Pt3In", "space_group": "Amm2", "property": "Bader charges", "method": {"name": "r²SCAN, with Bader's analysis of the density", "program": "our DFT code", "known_error": "In our tests on over 100 crystals, our DFT code's and VASP's mean charges of an element differed by 0.01 e in the median, and by about 0.3 e at most, in perchlorates, where our DFT code's match a calculation with all the electrons."}, "notes": ["Sites are numbered by element in the order of the structure's list, and are given only where an element's atoms differ by 0.05 e or more.", "A Bader charge is not an oxidation state: in a salt it's usually smaller, and in an alloy it also counts how the atoms share the space.", "Our own script averages the atoms' charges, and gives any maximum of the density on a bond between two like atoms of a non-metal or metalloid to those atoms.", "Electrons between the atoms, as in an electride, count as an atom's unless the density has a maximum there.", "The values leave out spin–orbit coupling."], "structure": {"cell": {"a": 4.179, "b": 13.321, "c": 7.673}, "sites": [["La", "2a", 0, 0, 0], ["La", "4d", 0, 0.2061, 0.3706], ["Mg", "4e", 0.5, 0.1175, 0.6984], ["Pt", "2a", 0, 0, 0.5939], ["Pt", "4e", 0.5, 0.169, 0.0776], ["In", "2b", 0.5, 0, 0.345]], "relaxed_in": "r²SCAN", "starting_structure": "a guess, made by putting other elements into another crystal's structure, and relaxing or resizing it with learned potentials"}, "values": {"mean_charges_e": {"La": 1.44, "Mg": 1.4, "Pt": -2.33, "In": -0.13}, "charges_of_unlike_sites_e": {"Pt1": -2.71, "Pt2": -2.14}, "mean_basin_volumes_Å3": {"La": 22.7, "Mg": 7.8, "Pt": 35.2, "In": 24.0}}, "ground_state": {"method": "r²SCAN", "program": "our DFT code", "energy_above_hull_meV_per_atom": 0, "magnetic_order": "none"}, "run_times": {"this_property": ["Our DFT code, r²SCAN single point with Bader charges (9 atoms, 420 k-points): 62 s on 4 vCPUs (AMD EPYC)."]}}